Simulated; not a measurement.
{"formula": "NbS4", "space_group": "C2/c", "property": "band gap", "method": {"name": "HSE06, without phonons or spin–orbit coupling, but for the values that name the coupling", "program": "dft", "known_error": "In our tests on 150 semiconductors to which it gave 1 to 4 eV, HSE06 missed the measured gap by 0.3 eV on average, and was up to about 1 eV too narrow in ionic ones."}, "notes": ["Coordinates of k are in the reciprocal axes of the conventional cell."], "caution": "The crystal's structure or ground state is in some doubt; see the notes after the results.", "values": {"band_gap_eV": 1.6, "gap_type": "indirect", "valence_top_at": "zone-boundary point k = (0.5, 0.5, −0.5)", "conduction_bottom_at": "Γ", "least_direct_gap_eV": 1.67, "least_direct_gap_at": "Γ", "band_gap_with_spin_orbit_eV": 1.6}, "structure": {"cell": {"a": 13.258, "b": 10.489, "c": 7.012, "beta": 112.76}, "sites": [["Nb", "8f", 0.133, 0.2516, 0.3828], ["S", "8f", 0.0114, 0.1539, 0.0191], ["S", "8f", 0.0301, 0.3488, 0.0362], ["S", "8f", 0.2264, 0.3098, 0.7564], ["S", "8f", 0.2474, 0.4407, 0.5559]], "relaxed_in": "r²SCAN+rVV10", "starting_structure": "a guess, made by putting other elements into another crystal's structure, and relaxing or resizing it with learned potentials"}, "ground_state": {"method": "r²SCAN+rVV10", "program": "dft", "energy_above_hull_meV_per_atom": 16, "band_gap_eV": 1.09, "magnetic_order": "none"}, "notes_on_the_results": {"notes": ["Spin–orbit coupling doesn't change the gap in r²SCAN on this structure, and so is taken not to change HSE06's.", "The remaining notes are on the crystal's structure and ground state.", "Learned potentials relaxed some other structures of this formula and put them higher, and DFT didn't calculate them, so one may still be lower."]}, "run_times": {"this_property": ["HSE06 single point with band energies (20 atoms, 36 k-points, bands at 5 k-points): 2.1 min on 32 vCPUs (Intel Xeon).", "r²SCAN single point (20 atoms, 24 k-points): 8 s on 4 vCPUs (AMD EPYC).", "r²SCAN single point (20 atoms, 96 k-points): 8 s on 16 vCPUs (AMD EPYC).", "r²SCAN single point with band energies, 2 runs (20 atoms, 24 k-points): 7 s (bands at 54 k-points) and 9 s (bands at 68 k-points) on 16 vCPUs (AMD EPYC).", "r²SCAN single point with band energies (20 atoms, 24 k-points, bands at 15 k-points): 15 s on 4 vCPUs (AMD EPYC).", "r²SCAN+SOC single point with band energies (20 atoms, 24 k-points, with a search for the band edges): 12 min on 16 vCPUs (AMD EPYC).", "Together these used 4.6 vCPU-hours.", "Of these, the runs added for a study of the band edges with spin–orbit coupling used 3.5 vCPU-hours."]}}